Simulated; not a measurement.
{"property": "segregation of a dopant, solute or vacancy to a planar fault", "host": "Al", "host_structure": "fcc", "fault": "top of the slip by 1/6[1 1 -2] on (1 1 1)", "guest": "Ta on a site of Al", "series": ["Guests on sites of Al at the top of the slip by 1/6[1 1 -2] on (1 1 1) in fcc Al"], "definition": "A segregation energy is that of the cell with the guest at a site, less that with it at the reference, 10.4 Å from the fault's middle. A negative one means that the fault binds the guest. The crystal has slipped by 0.62 of the vector, where its energy is highest, so a negative one lowers the barrier to slip.", "method": "r²SCAN, with plane waves and PAW, in a fixed periodic cell of 120 sites, in which the faults lie 23 Å apart and the guest 9.8 Å from its images. The learned potential PET-MAD, which knows no charge, relaxed 15 starts, with the guest or its neighbours pushed off each site. r²SCAN relaxed every atom, from each ideal site, keeping each start's symmetry, with each atomic plane's centre held sideways. The plane waves faded out smoothly about a cutoff of 330 eV, with Gaussian smearing of 0.2 eV, and energies are taken to zero width. It was relaxed on 4×4×2 k-points, and its energy is on 10×10×3. The DFT code's search for lower electronic states ran on each final structure, on the coarser mesh, and included magnetic ones. PBEsol and RPBE repeated the main sites as single points on r²SCAN's structures, at 300 and 300 eV. The structures were scaled by 1.005 for PBEsol and 1.018 for RPBE, which brings the pure host to that functional's own volume. There is no spin–orbit coupling, and no vibration or temperature. Neighbours are listed out to 3.45 Å, or to 1.22 times the nearest one's distance if that is more.", "known_errors": "These segregation energies haven't been checked against measurements. Wider or longer cells, or denser k-meshes, moved the energies of ten substitutional solutes in nonmagnetic elemental metals by 0.005 eV (5%) on average, and at most by 0.02. Larger cells weren't tried in compounds. A search with three times the starts and no symmetry changed one of 13 cases drawn at random, none of them an interstitial, by over 0.01 eV. That was Ni in TiN, by 0.06, which can leave its site in several directions. A metal's expansion is an estimate, corrected by the finer mesh's stress and a guessed stiffness, and can differ by 0.05 Å from its relaxed structure's.", "doubts": ["Some of these results are doubtful; see the notes after them."], "segregation_energy_on_the_site_nearest_the_fault's_middle_eV": {"r2SCAN": -0.036, "PBEsol": 0.051, "RPBE": 0.055}, "agreement": "The methods disagree on the sign. They span 0.091, or 192% of their mean size.", "sites": [{"height_ang": -1.19, "segregation_energy_eV": {"r2SCAN": -0.036, "PBEsol": 0.051, "RPBE": 0.055}, "r2SCAN": {"without_the_guest": {"neighbours_ang": "2 Al at 2.783, 6 Al at 2.825, 3 Al at 2.832, 1 Al at 3.283"}, "neighbours_ang": "2 Al at 2.749, 4 Al at 2.819, 2 Al at 2.839, 3 Al at 2.865, 1 Al at 3.095", "move_off_the_site_ang": 0.11, "segregation_on_the_coarser_mesh_eV": -0.006}}, {"height_ang": -3.51, "segregation_energy_eV": {"r2SCAN": -0.009, "PBEsol": 0.032, "RPBE": 0.038}, "r2SCAN": {"without_the_guest": {"neighbours_ang": "9 Al at 2.824, 3 Al at 2.832"}, "neighbours_ang": "1 Al at 2.791, 2 Al at 2.803, 4 Al at 2.810, 4 Al at 2.823, 1 Al at 2.832", "move_off_the_site_ang": 0.04, "segregation_on_the_coarser_mesh_eV": 0.007}}, {"height_ang": -5.82, "segregation_energy_eV": {"r2SCAN": 0.02}, "r2SCAN": {"without_the_guest": {"neighbours_ang": "12 Al at 2.825"}, "neighbours_ang": "3 Al at 2.798, 8 Al at 2.809, 1 Al at 2.812", "move_off_the_site_ang": 0.02, "segregation_on_the_coarser_mesh_eV": 0.007}}, {"height_ang": -8.12, "segregation_energy_eV": {"r2SCAN": -0.018}, "r2SCAN": {"without_the_guest": {"neighbours_ang": "12 Al at 2.826"}, "neighbours_ang": "8 Al at 2.806, 4 Al at 2.811", "move_off_the_site_ang": 0.0, "segregation_on_the_coarser_mesh_eV": -0.019}}, {"height_ang": -10.43, "role": "the reference", "stands_at_eV": 0.0, "r2SCAN": {"without_the_guest": {"neighbours_ang": "12 Al at 2.826"}, "neighbours_ang": "8 Al at 2.807, 4 Al at 2.812", "move_off_the_site_ang": 0.01}}], "change_in_the_fault's_energy_for_each_percent_of_those_sites_mJ_per_m2": {"about": "It's an estimate for dilute guests spread at random, with no segregation. One part sums the energies on the 6 atomic planes of Al nearest the fault, and is uncertain by about 2.5, from the reference alone. The other is from the fault's own stress, as each per cent changes the lattice by +0.034%, taken as alike along all axes.", "r2SCAN": -1.2, "its_parts": {"from_the_sites": -1.2, "from_the_lattice": 0.0}}, "relaxation_volume_at_the_reference_from_the_cell's_pressure_r2SCAN_ang3": 1.6, "clean_fault_r2SCAN": {"energy_mJ_per_m2": 218, "expansion_along_the_normal_ang": 0.09, "volume_for_each_site_ang3": 16.02}, "perfect_crystal_r2SCAN": {"space_group": "Fm-3m (225)", "unstrained_cell_to_which_the_indices_refer": {"a_ang": 3.995, "b_ang": 3.995, "c_ang": 3.995, "alpha": 90.0, "beta": 90.0, "gamma": 90.0}, "bulk_modulus_at_fixed_shape_and_sites_GPa": 92}, "structures_r2SCAN": {"about": "The atoms are those nearest the guest, in Å from it, with z along the fault's normal.", "cell_ang": [[8.475, -4.893, 0.0], [0.0, 9.786, 0.0], [-0.537, 1.321, 23.177]], "at_a_height_of_-1.19_ang": ["Ta 0.000 0.000 0.000", "Al -0.544 1.381 2.314", "Al 0.923 -1.162 2.314", "Al 1.413 -2.436 -0.098", "Al -1.403 2.442 -0.099", "Al -1.375 -2.457 -0.129", "Al -2.815 0.037 -0.131", "Al 1.429 2.451 -0.114", "Al 2.836 0.012 -0.115", "Al 0.014 1.613 -2.366", "Al 1.403 -0.795 -2.367", "Al -1.385 -0.799 -2.380", "Al -1.868 -1.081 2.219", "Al 2.264 1.306 2.249", "Al 0.020 -3.306 -2.445", "Al -2.853 1.671 -2.445", "Al 2.879 1.663 -2.438", "Al -0.537 -3.601 2.299", "Al -3.389 1.336 2.297", "Al 3.724 -1.115 2.292", "Al 0.897 3.784 2.294", "Al -0.525 -0.303 4.602", "Al 2.298 -3.580 2.277", "Al -1.951 3.782 2.275", "Al -4.223 -2.438 -0.131", "Al 0.021 -4.885 -0.112", "Al -4.221 2.461 -0.112", "Al -2.781 -3.244 -2.437", "Al -1.397 4.053 -2.427", "Al 2.811 -3.237 -2.425"], "at_the_reference": ["Ta 0.000 0.000 0.000", "Al 0.004 -1.618 2.291", "Al -1.399 0.812 2.292", "Al -1.400 -0.808 -2.293", "Al 0.003 1.622 -2.290", "Al 1.405 -0.808 -2.291", "Al 1.405 0.811 2.292", "Al -1.403 -2.433 0.003", "Al -2.809 0.003 0.002", "Al 1.409 -2.431 0.003", "Al -1.400 2.437 0.002", "Al 1.409 2.435 0.002", "Al 2.814 0.002 0.003", "Al -2.861 -1.653 2.322", "Al 0.003 -3.306 -2.322", "Al -2.861 1.657 -2.322", "Al 2.868 1.657 -2.320", "Al 2.867 -1.652 2.324", "Al 0.003 3.310 2.324", "Al -2.793 -3.251 -2.311", "Al -1.414 4.049 -2.313", "Al 1.421 -4.044 2.316", "Al -4.212 0.797 2.316", "Al 2.800 -3.249 -2.312", "Al -2.793 3.254 2.315", "Al 4.218 -0.794 -2.312", "Al 2.798 3.255 2.314", "Al -1.414 0.823 -4.595", "Al 1.421 0.822 -4.595", "Al 0.004 -1.635 -4.596"]}, "notes_on_the_results": {"doubts": ["The two farthest sites differ by 0.018 eV, or 50% of the largest energy near the fault, so the reference is that uncertain."]}, "run_times": ["r²SCAN relaxation of the perfect crystal, in the DFT code (1 atoms): 9 s on 8 vCPUs (AMD EPYC).", "r²SCAN single points of the perfect crystal, in the DFT code (10 atoms): 59 s on 8 vCPUs (AMD EPYC).", "r²SCAN relaxations and single points along a slip, in the DFT code, 2 runs (10 atoms): 62 to 598 s each on 16 vCPUs (AMD EPYC).", "a search of a guest's sites and forms on the learned potential PET-MAD (120 atoms): 71 s on 16 vCPUs (AMD EPYC).", "r²SCAN runs of the wide cell without a guest, in the DFT code, 2 runs (120 atoms): 200 to 220 s each on 16 vCPUs (AMD EPYC, AMD EPYC 9755).", "r²SCAN relaxation and single point of a guest at one site, in the DFT code, 5 runs (120 atoms): 623 to 967 s each on 16 vCPUs (AMD EPYC, Intel Xeon, Intel Xeon 6975P-C).", "PBEsol search for the perfect crystal's volume, in the DFT code (1 atoms): 4 s on 8 vCPUs (AMD EPYC).", "PBEsol single points on r²SCAN's structures, in the DFT code, 3 runs (120 atoms): 491 to 1,051 s each on 16 vCPUs (Intel Xeon).", "RPBE search for the perfect crystal's volume, in the DFT code (1 atoms): 5 s on 8 vCPUs (AMD EPYC).", "RPBE single points on r²SCAN's structures, in the DFT code, 3 runs (120 atoms): 255 to 888 s each on 16 vCPUs (AMD EPYC, Intel Xeon Platinum 8259CL)."]}